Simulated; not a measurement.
{"formula": "Ba6Cu3N5", "space_group": "P4_2mc", "property": "Bader charges", "method": {"name": "r²SCAN, with Bader's analysis of the density", "program": "our DFT code", "known_error": "In our tests on over 100 crystals, our DFT code's and VASP's mean charges of an element differed by 0.01 e in the median, and by about 0.3 e at most, in perchlorates, where our DFT code's match a calculation with all the electrons."}, "notes": ["Sites are numbered by element in the order of the structure's list, and are given only where an element's atoms differ by 0.05 e or more.", "A Bader charge is not an oxidation state: in a salt it's usually smaller, and in an alloy it also counts how the atoms share the space.", "Our own script averages the atoms' charges, and gives any maximum of the density on a bond between two like atoms of a non-metal or metalloid to those atoms."], "structure": {"cell": {"a": 9.062, "c": 7.675}, "sites": [["Ba", "2a", 0, 0, -0.011], ["Ba", "2c", 0, 0.5, 0], ["Ba", "8f", 0.2647, 0.3054, 0.6828], ["Cu", "2b", 0.5, 0.5, 0.4449], ["Cu", "4d", 0.3637, 0, 0.903], ["N", "2c", 0, 0.5, 0.5876], ["N", "4d", 0.2255, 0, 0.7235], ["N", "4e", 0.2966, 0.5, 0.9562]], "relaxed_in": "r²SCAN", "starting_structure": "a guess, made by putting other elements into another crystal's structure, and relaxing or resizing it with learned potentials"}, "values": {"mean_charges_e": {"Ba": 1.29, "Cu": 0.16, "N": -1.64}, "charges_of_unlike_sites_e": {"N1": -1.52, "N2": -1.69, "N3": -1.67}, "mean_basin_volumes_Å3": {"Ba": 27.8, "Cu": 19.1, "N": 18.2}}, "ground_state": {"method": "r²SCAN", "program": "our DFT code", "energy_above_hull_meV_per_atom": 7, "magnetic_order": "none"}, "notes_on_the_results": {"notes": ["The remaining notes are on the crystal's structure and ground state.", "At its size, the gap in r²SCAN is typically 20 to 40% too narrow, by our tests, and can be under half the real one."]}, "run_times": {"this_property": ["Our DFT code, r²SCAN single point with Bader charges (28 atoms, 72 k-points): 2.1 min on 4 vCPUs (AMD EPYC)."]}}